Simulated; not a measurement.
{"series": "Paramagnetic pairs with Si on a site of Ga in zinc-blende GaAs, at the charge -1", "what_changes": "its partner (a small v is a vacancy)", "about": "These values are gathered from the members' own records, and the series may have further members that aren't given here. A pair of members is compared in the methods that have both. The methods disagree on it if two put it in opposite orders, each by more than any stated margin, and it's otherwise too close to tell if one is within that margin. Signs are counted likewise. A percentage is null where the mean size is within the margin. Agreement between methods doesn't show that they're right.", "quantities": [{"quantity": "the principal hyperfine coupling of ⁷⁵As, for the shell and along the axis where it's largest in HSE06, in MHz", "methods_and_checks": ["These are calculated by DFT in VASP, in HSE06, a dielectric-dependent PBE0, r²SCAN and PBEsol, all at HSE06's static structure, with no spin–orbit coupling. Even in the hybrids, a small isotropic part can be off by tens of per cent or more for that reason, as each record's tests on radicals show. Each cell has one k-point. For the same spin density a coupling goes as 1/S. Against measured couplings, HSE06's median error in size was 7% for nuclei other than transition-metal guests' own, which passed our check, and 39% for those, which missed it: d³ and d⁵ ions were too small, and the d⁷ and d⁸ ions of Co, Ni and Cu too large."], "members": [{"member": "O_As, S = 1/2", "note": "never the lowest charge", "HSE06": 321.0, "DD-PBE0": 295.0, "r²SCAN": 319.0}, {"member": "v_Ga, S = 1/2", "note": "In PBEsol this coupling differs between the one k-point and a mesh by 19% of the larger.", "HSE06": 741.0, "DD-PBE0": 576.0, "r²SCAN": 640.0, "PBEsol": 484.0}]}, {"quantity": "the principal hyperfine coupling of ⁶⁹Ga, for the shell and along the axis where it's largest in HSE06, in MHz", "methods_and_checks": ["These are calculated by DFT in VASP, in HSE06, a dielectric-dependent PBE0, r²SCAN and PBEsol, all at HSE06's static structure, with no spin–orbit coupling. Even in the hybrids, a small isotropic part can be off by tens of per cent or more for that reason, as each record's tests on radicals show. Each cell has one k-point. For the same spin density a coupling goes as 1/S. Against measured couplings, HSE06's median error in size was 7% for nuclei other than transition-metal guests' own, which passed our check, and 39% for those, which missed it: d³ and d⁵ ions were too small, and the d⁷ and d⁸ ions of Co, Ni and Cu too large."], "members": [{"member": "O_As, S = 1/2", "note": "never the lowest charge. In PBEsol this coupling differs between the one k-point and a mesh by 11% of the larger.", "HSE06": 2635.0, "DD-PBE0": 2372.0, "r²SCAN": 2501.0, "PBEsol": 1636.0}, {"member": "v_Ga, S = 1/2", "note": "In PBEsol this coupling differs between the one k-point and a mesh by 28% of the larger.", "HSE06": 59.9, "DD-PBE0": 55.6, "r²SCAN": 58.9, "PBEsol": 55.3}], "agreement": {"margin": 1.0, "all methods": {"on_each_member's_sign": {"agree": 2, "disagree": 0}, "on_each_pair's_order": {"agree": 1, "disagree": 0}}, "DD-PBE0 against HSE06": {"on_each_member's_sign": {"agree": 2, "disagree": 0}, "on_each_pair's_order": {"agree": 1, "disagree": 0}, "mean_difference": -134.0, "mean_absolute_difference_as_percent_of_the_mean_size": 9.9, "mean_absolute_difference_in_changes_between_members_as_percent_of_their_mean_size": 10.0}, "r²SCAN against HSE06": {"on_each_member's_sign": {"agree": 2, "disagree": 0}, "on_each_pair's_order": {"agree": 1, "disagree": 0}, "mean_difference": -67.5, "mean_absolute_difference_as_percent_of_the_mean_size": 5.0, "mean_absolute_difference_in_changes_between_members_as_percent_of_their_mean_size": 5.2}, "PBEsol against HSE06": {"on_each_member's_sign": {"agree": 2, "disagree": 0}, "on_each_pair's_order": {"agree": 1, "disagree": 0}, "mean_difference": -502.0, "mean_absolute_difference_as_percent_of_the_mean_size": 37.2, "mean_absolute_difference_in_changes_between_members_as_percent_of_their_mean_size": 38.6}}}]}